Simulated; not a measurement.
{"material": "Amm2 BaTiO₃(010) on F-43m InSb(110)", "family": "junctions of semiconductors and insulators", "design": {"substrate": "InSb", "film": "BaTiO3 Amm2", "fit": 1}, "method": "One abrupt interface between two stoichiometric slabs in vacuum, at 0 K, with the film strained to the substrate. Indices are on the axes of each space group's standard setting. Each crystal was relaxed beforehand in r²SCAN+rVV10 in VASP. The learned potential PET-MAD ranked its faces and endings, and with D3 chose the arrangement, and but for magnetic metals and some other magnets set the film's thinning and inner displacements and each slab's far face, which DFT holds as they are. r²SCAN+rVV10 in our DFT code (PAW, 480 eV, dipole correction) relaxed up to 6 Å on each side of the interface, and the same atoms of each slab alone, for up to three pairs of endings. The values are those of the pair with the highest work of separation less the cost of its two cuts, which is the potential's less what the bare slabs gain in DFT. Band edges are those of the unstrained bulk crystals in HSE06, plus any spin–orbit shift from r²SCAN in VASP, lined up by the atoms' potentials in each slab's middle, and followed to the interface along any field there.", "check_against_measurements": {"summary": "The valence offsets were compared with published measurements on 103 pairs, whatever face was measured, and the conduction offsets on 40, many of them derived from measured gaps. They were 0.91 and 0.93 eV off (root mean square). Half of the valence offsets were within 0.38 eV, but 19 missed by over 1 eV, and the worst by 3.9 eV. Sorted afterwards, those with a face that is said to be made neutral by a partly filled plane, or with a warning of a field, did no better than predicting no change, and those with a gap of over 6 eV were about 1.2 eV off. The work and the dipole are unchecked. About a fifth of the library was added after this comparison: most of its magnets, ordered alloys and semimetals, every crystal of over 24 atoms, and those with Pr, Nd or a noble gas.", "properties": {"valence offset": {"bar": "missed, with a mean error in a change of 0.92 eV, against a bar of 0.35 and 1.76 for predicting no change", "least_change_taken_as_resolved": "0.95 eV"}, "conduction offset": {"bar": "missed, with a mean error in a change of 0.70 eV, against a bar of 0.35 and 1.42 for predicting no change", "least_change_taken_as_resolved": "0.95 eV"}}}, "known_limit": "Our DFT code often warns that a k-mesh, which is shifted off Γ, lacks the crystal's symmetry. For 107 bulk crystals with that warning, the HSE06 gaps were within 0.1 eV of VASP's. Its effect on the slabs is untested.", "warnings": ["Nothing tests how far the two crystals would react in time, or whether this interface could be grown. Other faces, endings or oxygen contents can give very different values."], "caution": "Some of these results are doubtful; see the notes after them.", "substrate": {"formula": "InSb", "space_group": "F-43m", "lattice_lengths_A": [6.528, 6.528, 6.528], "face": "(110)", "cells_in_the_ending": 1, "outer_planes_before_relaxing": "InSb, InSb at 2.3 Å", "on_the_relaxed_bare_face": "each element's outermost atom lies at a depth of 0.0 Å for Sb and 0.8 Å for In", "hse06_gap_eV": 0.09, "r2scan_rvv10_gap_without_spin_orbit_coupling_eV": 0.09, "spin_orbit_coupling_included": true, "bare_ionisation_energy_eV": 4.59, "bare_electron_affinity_eV": 4.5}, "film": {"formula": "BaTiO3", "space_group": "Amm2", "lattice_lengths_A": [3.972, 5.668, 5.683], "face": "(010)", "cells_in_the_ending": 1, "outer_planes_before_relaxing": "O, BaTiO at 1.4 Å, O₂ at 2.8 Å (the cut goes through a plane of O₂, and leaves it partly filled, with O)", "on_the_relaxed_bare_face": "each element's outermost atom lies at a depth of 0.0 Å for O, 1.0 Å for Ba and 1.2 Å for Ti", "note": "The lattice lengths are the unstrained crystal's, and the bare levels the strained film's.", "hse06_gap_eV": 3.52, "r2scan_rvv10_gap_without_spin_orbit_coupling_eV": 2.44, "spin_orbit_coupling_included": true, "bare_ionisation_energy_eV": 7.01, "bare_electron_affinity_eV": 3.5}, "fit": "4 cells of BaTiO₃(010) on 3 of InSb(110), with [100] along [1-1-2], in 90.4 Å² and 200 atoms; the film is strained by +0.7% and −0.5% in the plane and +0.3% along its normal", "values": {"valence_offset_eV": -3.1, "conduction_offset_eV": 0.33, "work_of_separation_J_per_m2": 0.59, "shortest_distance_across_A": 2.13, "interface_dipole_eV": -0.68, "alignment": "straddling (type I), with the lower conduction edge in InSb and the higher valence edge in InSb"}, "standard_errors": {}, "definitions": {"valence_offset_eV": "The film's valence edge less the substrate's.", "conduction_offset_eV": "The film's conduction edge less the substrate's.", "work_of_separation_J_per_m2": "The energy to part the interface into two relaxed slabs, with the film still strained.", "shortest_distance_across_A": "The shortest distance between an atom of the substrate and one of the film.", "interface_dipole_eV": "How far joining raises the film's levels against the substrate's, from where a common vacuum level puts them."}, "search": ["the learned potential PET-MAD, with D3's dispersion, relaxed 32 placings, and has a work of separation of 0.63 J/m² for this one", "InSb ends, before relaxing and in one cell of its face, in InSb, InSb at 2.3 Å", "BaTiO₃ ends, before relaxing and in one cell of its face, in O, BaTiO at 1.4 Å, O₂ at 2.8 Å (the cut goes through a plane of O₂, and leaves it partly filled, with O)"], "other_endings": [], "bonding": "shortest distance across 2.13 Å (O–In, the film's atom first); contacts within 1.17 times their covalent radii and 0.7 Å of both atoms' shortest: O–In 2.2 per nm² at 2.13–2.16 Å, Ti–Sb 1.1 per nm² at 3.45 Å, Ba–Sb 4.4 per nm² at 3.50–4.03 Å, Ba–In 1.1 per nm² at 4.04 Å", "structure": {"cell_A": [[4.616, 6.528, 0.0], [-9.231, 6.528, 0.0], [0.0, 0.0, 56.0]], "symbols": "In Sb In Sb In Sb In Sb In Sb In Sb In Sb In Sb In Sb In Sb In Sb In Sb In Sb In Sb In Sb In Sb In Sb In Sb In Sb In Sb In Sb In Sb In Sb In Sb In Sb In Sb In Sb In Sb In Sb In Sb O Ba Ti O O O Ba Ti O O O Ba Ti O O O Ba Ti O O O Ba Ti O O O Ba Ti O O O Ba Ti O O O Ba Ti O O O Ba Ti O O O Ba Ti O O O Ba Ti O O O Ba Ti O O O Ba Ti O O O Ba Ti O O O Ba Ti O O O Ba Ti O O O Ba Ti O O O Ba Ti O O O Ba Ti O O O Ba Ti O O O Ba Ti O O O Ba Ti O O O Ba Ti O O O Ba Ti O O O Ba Ti O O O Ba Ti O O O Ba Ti O O O Ba Ti O O", "substrate_atoms": 60, "positions_from_the_learned_potential_A": [[-2.31, 10.26, 7.67], [-4.62, 11.63, 6.85], [-4.61, 6.47, 9.36], [-2.3, 8.11, 9.45], [-2.31, 9.79, 11.72], [-4.62, 11.42, 11.72], [-4.62, 6.53, 14.03], [-2.31, 8.16, 14.03], [-2.31, 9.79, 16.34], [-4.62, 11.42, 16.34], [-4.62, 6.53, 18.65], [-2.31, 8.16, 18.65], [-2.31, 9.79, 20.96], [-4.62, 11.42, 20.96], [-4.62, 6.53, 23.26], [-2.31, 8.16, 23.26], [-2.4, 9.64, 25.65], [-4.51, 11.52, 25.63], [-4.62, 6.73, 27.15], [-2.37, 8.0, 27.98], [2.3, 3.73, 7.67], [0.0, 5.1, 6.85], [-4.61, 13.0, 9.36], [-6.92, 8.11, 9.45], [2.31, 3.26, 11.72], [-0.0, 4.9, 11.72], [0.0, 0.0, 14.03], [-6.92, 8.16, 14.03], [-6.92, 9.79, 16.34], [-0.0, 4.9, 16.34], [0.0, 0.0, 18.65], [-6.92, 8.16, 18.65], [2.31, 3.26, 20.96], [-0.0, 4.9, 20.96], [0.0, 0.0, 23.26], [-6.92, 8.16, 23.26], [2.38, 3.44, 25.45], [-0.02, 4.86, 25.54], [-0.04, 0.42, 27.65], [-6.79, 8.41, 27.81], [-2.31, 3.73, 7.67], [-4.62, 5.1, 6.85], [0.01, 6.47, 9.36], [2.31, 8.11, 9.45], [-2.31, 3.26, 11.72], [-4.62, 4.9, 11.72], [0.0, 6.53, 14.03], [-2.31, 1.63, 14.03], [-2.31, 3.26, 16.34], [-4.62, 4.9, 16.34], [0.0, 6.53, 18.65], [2.31, 8.16, 18.65], [-2.31, 3.26, 20.96], [-4.62, 4.9, 20.96], [0.0, 6.53, 23.26], [-2.31, 1.63, 23.26], [-2.28, 3.18, 25.62], [-4.68, 4.66, 25.39], [0.03, 6.51, 27.79], [-2.42, 1.84, 28.12], [-2.19, 6.81, 49.15], [-4.48, 6.0, 48.11], [-1.19, 6.14, 47.89], [-2.07, 4.26, 47.97], [-2.13, 6.76, 46.48], [0.24, 5.08, 46.63], [-2.17, 4.39, 45.11], [1.24, 4.49, 45.17], [-4.49, 5.94, 45.16], [0.17, 5.12, 43.74], [-2.13, 6.75, 43.71], [-4.5, 6.04, 42.31], [-1.06, 6.13, 42.31], [-2.18, 4.31, 42.31], [-2.13, 6.75, 40.9], [0.18, 5.12, 40.87], [-2.19, 4.41, 39.46], [1.24, 4.5, 39.46], [-4.49, 5.94, 39.46], [0.17, 5.12, 38.06], [-2.13, 6.75, 38.03], [-4.5, 6.04, 36.62], [-1.06, 6.13, 36.62], [-2.18, 4.31, 36.62], [-2.15, 6.78, 35.18], [0.17, 5.14, 35.15], [-2.18, 4.39, 33.78], [1.29, 4.45, 33.86], [-4.49, 5.96, 33.76], [0.16, 5.15, 32.36], [-2.22, 6.82, 32.24], [-4.42, 6.02, 30.93], [-0.84, 5.98, 31.09], [-2.18, 4.34, 30.98], [0.02, 5.32, 29.58], [2.43, 3.54, 49.15], [0.14, 2.74, 48.11], [-5.81, 9.4, 47.89], [-6.69, 7.53, 47.97], [-6.75, 10.02, 46.48], [-4.37, 8.34, 46.63], [-6.79, 7.65, 45.11], [-3.37, 7.75, 45.17], [0.13, 2.67, 45.16], [-4.44, 8.38, 43.74], [-6.75, 10.02, 43.71], [0.12, 2.78, 42.31], [-5.68, 9.39, 42.31], [-6.79, 7.57, 42.31], [-6.75, 10.02, 40.9], [-4.44, 8.38, 40.87], [-6.8, 7.67, 39.46], [-3.37, 7.76, 39.46], [0.13, 2.67, 39.46], [-4.44, 8.38, 38.06], [-6.75, 10.02, 38.03], [0.12, 2.78, 36.62], [-5.68, 9.39, 36.62], [-6.79, 7.57, 36.62], [2.45, 3.53, 35.18], [-4.46, 8.41, 35.13], [-6.79, 7.65, 33.83], [-3.32, 7.7, 33.79], [0.14, 2.7, 33.74], [-4.49, 8.37, 32.3], [2.38, 3.51, 32.26], [0.11, 2.78, 30.68], [-5.67, 9.34, 31.1], [-6.72, 7.45, 30.99], [-6.51, 9.61, 29.42], [-4.49, 3.54, 49.15], [-2.17, 9.26, 48.11], [-3.5, 2.87, 47.89], [0.24, 7.53, 47.97], [-4.44, 3.49, 46.48], [-2.07, 1.81, 46.63], [0.14, 7.65, 45.11], [-1.06, 1.22, 45.17], [-2.18, 9.2, 45.16], [-2.13, 1.86, 43.74], [-4.44, 3.49, 43.71], [-2.19, 9.3, 42.31], [-3.37, 2.87, 42.31], [0.13, 7.57, 42.31], [-4.44, 3.49, 40.9], [-2.13, 1.86, 40.87], [0.12, 7.67, 39.46], [-1.06, 1.23, 39.46], [-2.18, 9.2, 39.46], [-2.13, 1.86, 38.06], [-4.44, 3.49, 38.03], [-2.19, 9.3, 36.62], [-3.37, 2.87, 36.62], [0.13, 7.57, 36.62], [-4.48, 3.53, 35.23], [-2.16, 1.89, 35.12], [0.16, 7.68, 33.79], [-1.06, 1.25, 33.72], [-2.2, 9.19, 33.78], [-2.05, 1.81, 32.26], [-4.42, 3.51, 32.48], [-2.13, 9.3, 31.05], [-3.49, 2.94, 30.91], [0.12, 7.62, 31.01], [-4.61, 3.68, 29.83], [0.12, 0.28, 49.15], [2.44, 6.0, 48.11], [-8.12, 6.14, 47.89], [-4.38, 10.79, 47.97], [-9.05, 6.76, 46.48], [-6.68, 5.08, 46.63], [-4.48, 10.91, 45.11], [-5.68, 4.49, 45.17], [2.44, 5.94, 45.16], [-6.75, 5.12, 43.74], [-9.06, 6.75, 43.71], [2.43, 6.04, 42.31], [-7.99, 6.13, 42.31], [-4.49, 10.83, 42.31], [-9.06, 6.75, 40.9], [-6.75, 5.12, 40.87], [-4.5, 10.94, 39.46], [-5.68, 4.5, 39.46], [2.44, 5.94, 39.46], [-6.75, 5.12, 38.06], [-9.06, 6.75, 38.03], [2.43, 6.04, 36.62], [-7.99, 6.13, 36.62], [-4.49, 10.83, 36.62], [0.16, 0.24, 35.23], [-6.76, 5.14, 35.14], [-4.46, 10.92, 33.85], [-5.62, 4.46, 33.8], [2.43, 5.91, 33.73], [-6.7, 5.09, 32.29], [-9.05, 6.76, 32.43], [2.46, 5.98, 30.78], [-8.0, 6.11, 31.14], [-4.45, 10.74, 31.03], [-9.01, 6.53, 29.7]], "relaxed_positions_A": [[-2.31, 10.26, 7.67], [-4.62, 11.63, 6.85], [-4.61, 6.47, 9.36], [-2.3, 8.11, 9.45], [-2.31, 9.79, 11.72], [-4.62, 11.42, 11.72], [-4.62, 6.53, 14.03], [-2.31, 8.16, 14.03], [-2.31, 9.79, 16.34], [-4.62, 11.42, 16.34], [-4.62, 6.53, 18.65], [-2.31, 8.16, 18.65], [-2.31, 9.79, 20.96], [-4.62, 11.42, 20.96], [-4.62, 6.53, 23.26], [-2.31, 8.16, 23.26], [-2.45, 9.67, 25.67], [-4.6, 11.5, 25.63], [-4.64, 6.64, 26.98], [-2.43, 8.01, 27.98], [2.3, 3.73, 7.67], [0.0, 5.1, 6.85], [-4.61, 13.0, 9.36], [-6.92, 8.11, 9.45], [2.31, 3.26, 11.72], [0.0, 4.9, 11.72], [0.0, 0.0, 14.03], [-6.92, 8.16, 14.03], [-6.92, 9.79, 16.34], [0.0, 4.9, 16.34], [0.0, 0.0, 18.65], [-6.92, 8.16, 18.65], [2.31, 3.26, 20.96], [0.0, 4.9, 20.96], [0.0, 0.0, 23.26], [-6.92, 8.16, 23.26], [2.4, 3.25, 25.56], [0.08, 4.87, 25.58], [0.09, 0.46, 27.66], [-6.64, 8.27, 27.9], [-2.31, 3.73, 7.67], [-4.62, 5.1, 6.85], [0.01, 6.47, 9.36], [2.31, 8.11, 9.45], [-2.31, 3.26, 11.72], [-4.62, 4.9, 11.72], [0.0, 6.53, 14.03], [-2.31, 1.63, 14.03], [-2.31, 3.26, 16.34], [-4.62, 4.9, 16.34], [0.0, 6.53, 18.65], [2.31, 8.16, 18.65], [-2.31, 3.26, 20.96], [-4.62, 4.9, 20.96], [0.0, 6.53, 23.26], [-2.31, 1.63, 23.26], [-2.19, 3.19, 25.62], [-4.63, 4.54, 25.28], [0.02, 6.62, 27.8], [-2.37, 1.88, 28.09], [-2.18, 7.04, 49.28], [-4.48, 6.23, 48.25], [-1.19, 6.37, 48.02], [-2.07, 4.5, 48.1], [-2.13, 6.99, 46.61], [0.24, 5.31, 46.76], [-2.17, 4.62, 45.25], [1.25, 4.72, 45.3], [-4.48, 6.17, 45.29], [0.18, 5.35, 43.88], [-2.13, 6.99, 43.85], [-4.49, 6.27, 42.44], [-1.06, 6.36, 42.44], [-2.18, 4.54, 42.44], [-2.13, 6.99, 41.04], [0.18, 5.35, 41.0], [-2.19, 4.64, 39.6], [1.24, 4.73, 39.6], [-4.49, 6.17, 39.6], [0.18, 5.35, 38.19], [-2.13, 6.99, 38.16], [-4.49, 6.27, 36.76], [-1.06, 6.36, 36.76], [-2.18, 4.54, 36.76], [-2.14, 7.0, 35.35], [0.15, 5.38, 35.31], [-2.18, 4.64, 33.91], [1.3, 4.69, 33.99], [-4.48, 6.18, 33.92], [0.17, 5.37, 32.47], [-2.22, 7.05, 32.36], [-4.47, 6.31, 31.01], [-0.87, 6.21, 31.21], [-2.22, 4.59, 31.11], [-0.1, 5.6, 29.66], [2.43, 3.78, 49.28], [0.14, 2.97, 48.25], [-5.81, 9.63, 48.02], [-6.69, 7.76, 48.1], [-6.74, 10.25, 46.61], [-4.37, 8.57, 46.76], [-6.79, 7.88, 45.25], [-3.37, 7.98, 45.3], [0.13, 2.91, 45.29], [-4.44, 8.62, 43.88], [-6.75, 10.25, 43.85], [0.12, 3.01, 42.44], [-5.68, 9.63, 42.44], [-6.79, 7.8, 42.44], [-6.75, 10.25, 41.04], [-4.44, 8.62, 41.0], [-6.8, 7.9, 39.6], [-3.37, 7.99, 39.6], [0.13, 2.91, 39.6], [-4.44, 8.62, 38.19], [-6.75, 10.25, 38.16], [0.12, 3.01, 36.76], [-5.68, 9.63, 36.76], [-6.79, 7.8, 36.76], [2.44, 3.78, 35.39], [-4.47, 8.65, 35.3], [-6.8, 7.89, 33.97], [-3.37, 7.97, 33.88], [0.12, 2.94, 33.92], [-4.45, 8.58, 32.5], [2.46, 3.75, 32.66], [0.08, 3.03, 30.69], [-5.82, 9.69, 31.22], [-6.79, 7.8, 31.18], [-6.82, 10.42, 30.01], [-4.49, 3.78, 49.28], [-2.17, 9.5, 48.25], [-3.5, 3.1, 48.02], [0.24, 7.76, 48.1], [-4.44, 3.73, 46.61], [-2.07, 2.05, 46.76], [0.14, 7.88, 45.25], [-1.06, 1.46, 45.3], [-2.18, 9.43, 45.29], [-2.13, 2.09, 43.88], [-4.44, 3.72, 43.85], [-2.19, 9.54, 42.44], [-3.37, 3.1, 42.44], [0.13, 7.8, 42.44], [-4.44, 3.72, 41.04], [-2.13, 2.09, 41.0], [0.12, 7.9, 39.6], [-1.06, 1.47, 39.6], [-2.18, 9.43, 39.6], [-2.13, 2.09, 38.19], [-4.44, 3.72, 38.16], [-2.19, 9.54, 36.76], [-3.37, 3.1, 36.76], [0.13, 7.8, 36.76], [-4.48, 3.76, 35.38], [-2.17, 2.13, 35.29], [0.13, 7.91, 33.93], [-1.08, 1.51, 33.87], [-2.19, 9.44, 33.91], [-2.08, 2.1, 32.45], [-4.46, 3.75, 32.6], [-2.19, 9.53, 31.12], [-3.54, 3.19, 31.06], [0.11, 7.87, 31.14], [-4.64, 3.93, 29.95], [0.12, 0.51, 49.28], [2.45, 6.23, 48.25], [-8.11, 6.37, 48.02], [-4.38, 11.02, 48.1], [-9.05, 6.99, 46.61], [-6.68, 5.31, 46.76], [-4.48, 11.15, 45.25], [-5.68, 4.72, 45.3], [2.44, 6.17, 45.29], [-6.75, 5.35, 43.88], [-9.05, 6.99, 43.85], [2.43, 6.27, 42.44], [-7.99, 6.36, 42.44], [-4.49, 11.07, 42.44], [-9.06, 6.99, 41.04], [-6.75, 5.35, 41.0], [-4.49, 11.17, 39.6], [-5.68, 4.73, 39.6], [2.44, 6.17, 39.6], [-6.75, 5.35, 38.19], [-9.05, 6.99, 38.16], [2.43, 6.27, 36.76], [-7.99, 6.36, 36.76], [-4.49, 11.07, 36.76], [0.16, 0.48, 35.39], [-6.77, 5.38, 35.29], [-4.48, 11.15, 33.97], [-5.64, 4.71, 33.92], [2.4, 6.18, 33.92], [-6.69, 5.36, 32.42], [-9.1, 7.0, 32.57], [2.43, 6.28, 30.92], [-8.05, 6.36, 31.28], [-4.41, 10.99, 31.23], [-9.0, 6.75, 29.81]], "largest_force_eV_per_A": 0.045}, "notes_on_the_results": {"warnings": ["r²SCAN inverts InSb's bands, at least with spin–orbit coupling, so its shifts are those of its p and s levels at Γ, which were told apart once beforehand. Its edges are less sure for that.", "In the slab of BaTiO₃, the elements' potentials have shifted from the bulk's by amounts that differ by 0.25 eV, and their mean places its edges.", "BaTiO₃'s bare levels, and so the dipole, are those of its partly filled plane, and may be far from a real surface's. So may the line-up, where the crystals hardly bond.", "The joined cell has rearranged, moving an atom of O in BaTiO₃ by 2.5 Å, and another search could end elsewhere."]}, "run_times": ["structure search with the learned potential PET-MAD and D3 (200 atoms): 291 s on 16 vCPUs (Intel Xeon).", "r²SCAN+rVV10 potentials and edges of a bulk crystal in our DFT code, 2 runs (2 to 5 atoms): 5 to 17 s each on 16 vCPUs (AMD EPYC, Intel Xeon).", "HSE06 band edges of a bulk crystal in our DFT code, 2 runs (2 to 5 atoms): 6 to 19 s each on 16 vCPUs (AMD EPYC, Intel Xeon).", "r²SCAN+rVV10 relaxation of a slab in our DFT code, 3 runs (60 to 200 atoms): 122 to 2,753 s each on 16 vCPUs (Intel Xeon).", "r²SCAN+rVV10 single point of a slab in our DFT code, 3 runs (60 to 200 atoms): 44 to 721 s each on 16 vCPUs (AMD EPYC, Intel Xeon)."]}